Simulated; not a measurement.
{"formula": "La5AuGa4Al15", "space_group": "I4mm", "property": "Bader charges", "method": {"name": "r²SCAN, with Bader's analysis of the density", "program": "our DFT code", "known_error": "In our tests on over 100 crystals, our DFT code's and VASP's mean charges of an element differed by 0.01 e in the median, and by about 0.3 e at most, in perchlorates, where our DFT code's match a calculation with all the electrons."}, "notes": ["Sites are numbered by element in the order of the structure's list, and are given only where an element's atoms differ by 0.05 e or more.", "A Bader charge is not an oxidation state: in a salt it's usually smaller, and in an alloy it also counts how the atoms share the space.", "Our own script averages the atoms' charges, and gives any maximum of the density on a bond between two like atoms of a non-metal or metalloid to those atoms.", "Electrons between the atoms, as in an electride, count as an atom's unless the density has a maximum there.", "The values leave out spin–orbit coupling."], "values": {"mean_charges_e": {"La": 1.37, "Au": -3.05, "Ga": -1.99, "Al": 0.28}, "charges_of_unlike_sites_e": {"La1": 1.36, "La2": 1.34, "La3": 1.35, "La4": 1.45, "La5": 1.35, "Ga1": -1.94, "Ga2": -2.04, "Ga3": -2.01, "Ga4": -1.97, "Al1": 0.17, "Al2": -0.34, "Al3": -0.49, "Al4": -0.3, "Al5": -0.31, "Al6": 0.98, "Al7": 0.32, "Al8": 0.46, "Al9": 0.47, "Al10": 0.49}, "mean_basin_volumes_Å3": {"La": 23.5, "Au": 34.7, "Ga": 28.3, "Al": 16.9}}, "structure": {"cell": {"a": 4.325, "c": 55.41}, "sites": [["La", "2a", 0, 0, 0], ["La", "2a", 0, 0, 0.1988], ["La", "2a", 0, 0, 0.3994], ["La", "2a", 0, 0, 0.6007], ["La", "2a", 0, 0, 0.7991], ["Au", "2a", 0, 0, 0.0755], ["Ga", "2a", 0, 0, 0.2764], ["Ga", "2a", 0, 0, 0.477], ["Ga", "2a", 0, 0, 0.6762], ["Ga", "2a", 0, 0, 0.877], ["Al", "2a", 0, 0, 0.1209], ["Al", "2a", 0, 0, 0.3224], ["Al", "2a", 0, 0, 0.5222], ["Al", "2a", 0, 0, 0.7219], ["Al", "2a", 0, 0, 0.9227], ["Al", "4b", 0, 0.5, 0.0503], ["Al", "4b", 0, 0.5, 0.1493], ["Al", "4b", 0, 0.5, 0.2492], ["Al", "4b", 0, 0.5, 0.3499], ["Al", "4b", 0, 0.5, 0.4502]], "relaxed_in": "r²SCAN", "starting_structure": "a guess, made by putting other elements into another crystal's structure, and relaxing or resizing it with learned potentials"}, "ground_state": {"method": "r²SCAN", "program": "our DFT code", "energy_above_hull_meV_per_atom": 2, "magnetic_order": "none"}, "run_times": {"this_property": ["Our DFT code, r²SCAN single point with Bader charges (25 atoms, 169 k-points): 37 s on 16 vCPUs (AMD EPYC)."]}}